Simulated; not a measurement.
{"series": "Pairs of a vacancy of O with a defect on a site of Zr in zircon-type ZrSiO4, at the charge +1", "what_changes": "the partner", "about": "These values are gathered from the members' own records, and the series may have further members that aren't given here. A pair of members is compared in the methods that have both. The methods disagree on it if two put it in opposite orders, each by more than any stated margin, and it's otherwise too close to tell if one is within that margin. Signs are counted likewise. A percentage is null where the mean size is within the margin. Agreement between methods doesn't show that they're right.", "quantities": [{"quantity": "the relaxation volume with the Fermi level tied to the conduction band's edge, in Å³", "methods_and_checks": ["Plane-wave PAW DFT, from supercells' stresses, with each method on its own lattice. Against measurements, and as a share of their mean size, HSE06 missed the volumes of 12 dopants in Si, Ge, GaAs and diamond by 20% on average, the pressure shifts of 16 levels in Si, Ge, GaAs and InP by 19%, and the traceless dipoles of 6 defects in Si and diamond by 26%, with every clear sign right. Most of those levels' shifts are largely the band's own. No other host was checked, and so no oxide or nitride."], "members": [{"member": "La on a site of Zr", "HSE06": 18.4, "DD-r²SCAN": 17.8, "r²SCAN": 17.8}, {"member": "Y on a site of Zr", "HSE06": 12.4, "DD-r²SCAN": 12.0, "r²SCAN": 12.0}], "agreement": {"margin": 0.7, "all methods": {"on_each_member's_sign": {"agree": 2, "disagree": 0}, "on_each_pair's_order": {"agree": 1, "disagree": 0}}, "DD-r²SCAN against HSE06": {"on_each_member's_sign": {"agree": 2, "disagree": 0}, "on_each_pair's_order": {"agree": 1, "disagree": 0}, "mean_difference": -0.5, "mean_absolute_difference_as_percent_of_the_mean_size": 3.2, "mean_absolute_difference_in_changes_between_members_as_percent_of_their_mean_size": 3.3}, "r²SCAN against HSE06": {"on_each_member's_sign": {"agree": 2, "disagree": 0}, "on_each_pair's_order": {"agree": 1, "disagree": 0}, "mean_difference": -0.5, "mean_absolute_difference_as_percent_of_the_mean_size": 3.2, "mean_absolute_difference_in_changes_between_members_as_percent_of_their_mean_size": 3.3}}}]}